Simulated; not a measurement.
{"material": "R3c BiAlO₃(11-20) on F-43m GaSb(110)", "family": "junctions of semiconductors and insulators", "design": {"substrate": "GaSb", "film": "BiAlO3", "fit": 1}, "method": "One abrupt interface between two stoichiometric slabs in vacuum, at 0 K, with the film strained to the substrate. Indices are on the axes of each space group's standard setting. Each crystal was relaxed beforehand in r²SCAN+rVV10 in VASP. The learned potential PET-MAD ranked its faces and endings, and with D3 chose the arrangement, and but for magnetic metals and some other magnets set the film's thinning and inner displacements and each slab's far face, which DFT holds as they are. r²SCAN+rVV10 in our DFT code (PAW, 480 eV, dipole correction) relaxed up to 6 Å on each side of the interface, and the same atoms of each slab alone, for up to three pairs of endings. The values are those of the pair with the highest work of separation less the cost of its two cuts, which is the potential's less what the bare slabs gain in DFT. Band edges are those of the unstrained bulk crystals in HSE06, plus any spin–orbit shift, lined up by the atoms' potentials in each slab's middle, and followed to the interface along any field there. The spin–orbit shifts of BiAlO₃ are HSE06's own, on that build. They're how far the whole zone's edges move, against the mean potential, when the coupling is turned on. The spin–orbit shifts of GaSb are from r²SCAN in VASP.", "check_against_measurements": {"summary": "The valence offsets were compared with published measurements on 103 pairs, whatever face was measured, and the conduction offsets on 40, many of them derived from measured gaps. They were 0.91 and 0.93 eV off (root mean square). Half of the valence offsets were within 0.38 eV, but 19 missed by over 1 eV, and the worst by 3.9 eV. Sorted afterwards, those with a face that is said to be made neutral by a partly filled plane, or with a warning of a field, did no better than predicting no change, and those with a gap of over 6 eV were about 1.2 eV off. The work and the dipole are unchecked. About a fifth of the library was added after this comparison: most of its magnets, ordered alloys and semimetals, every crystal of over 24 atoms, and those with Pr, Nd or a noble gas.", "properties": {"valence offset": {"bar": "missed, with a mean error in a change of 0.92 eV, against a bar of 0.35 and 1.76 for predicting no change", "least_change_taken_as_resolved": "0.95 eV"}, "conduction offset": {"bar": "missed, with a mean error in a change of 0.70 eV, against a bar of 0.35 and 1.42 for predicting no change", "least_change_taken_as_resolved": "0.95 eV"}}}, "known_limit": "Our DFT code often warns that a k-mesh, which is shifted off Γ, lacks the crystal's symmetry. For 107 bulk crystals with that warning, the HSE06 gaps were within 0.1 eV of VASP's. Its effect on the slabs is untested.", "warnings": ["Nothing tests how far the two crystals would react in time, or whether this interface could be grown. Other faces, endings or oxygen contents can give very different values."], "caution": "Some of these results are doubtful; see the notes after them.", "substrate": {"formula": "GaSb", "space_group": "F-43m", "lattice_lengths_A": [6.11, 6.11, 6.11], "face": "(110)", "cells_in_the_ending": 1, "outer_planes_before_relaxing": "GaSb, GaSb at 2.2 Å", "on_the_relaxed_bare_face": "each element's outermost atom lies at a depth of 0.0 Å for Sb and 0.8 Å for Ga", "hse06_gap_eV": 0.61, "r2scan_rvv10_gap_without_spin_orbit_coupling_eV": 0.49, "spin_orbit_coupling_included": true, "bare_ionisation_energy_eV": 4.57, "bare_electron_affinity_eV": 3.96}, "film": {"formula": "BiAlO3", "space_group": "R3c", "lattice_lengths_A": [5.351, 5.351, 13.242], "face": "(11-20)", "cells_in_the_ending": 1, "outer_planes_before_relaxing": "O₂, Bi₂Al₂O at 1.2 Å, O at 1.5 Å, O₄ at 2.6 Å (the cut goes through a plane of O₄, and leaves it partly filled, with O₂)", "on_the_relaxed_bare_face": "each element's outermost atom lies at a depth of 0.0 Å for O, 0.8 Å for Bi and 1.1 Å for Al", "note": "The lattice lengths are the unstrained crystal's, and the bare levels the strained film's.", "hse06_gap_eV": 3.56, "r2scan_rvv10_gap_without_spin_orbit_coupling_eV": 3.33, "spin_orbit_coupling_included": true, "bare_ionisation_energy_eV": null, "bare_electron_affinity_eV": null}, "fit": "2 cells of BiAlO₃(11-20) on 3 of GaSb(110), with [2-201] along [1-1-2], in 79.2 Å² and 206 atoms; the film is strained by −1.1% and −2.1% in the plane and +0.9% along its normal", "values": {"valence_offset_eV": -3.05, "conduction_offset_eV": -0.1, "work_of_separation_J_per_m2": null, "shortest_distance_across_A": 1.9, "interface_dipole_eV": null, "alignment": "between types I and II, as the two conduction edges are nearly level"}, "standard_errors": {"work_of_separation_J_per_m2": null, "valence_offset_eV": 0.26, "conduction_offset_eV": 0.26, "interface_dipole_eV": null, "shortest_distance_across_A": 0.01}, "definitions": {"valence_offset_eV": "The film's valence edge less the substrate's.", "conduction_offset_eV": "The film's conduction edge less the substrate's.", "work_of_separation_J_per_m2": "The energy to part the interface into two relaxed slabs, with the film still strained.", "shortest_distance_across_A": "The shortest distance between an atom of the substrate and one of the film.", "interface_dipole_eV": "How far joining raises the film's levels against the substrate's, from where a common vacuum level puts them.", "standard_errors": "Rough allowances for tied endings, a field in a slab, charge in r²SCAN's bands or a semimetal's gap on the k-mesh. They aren't statistical, and leave out the method's own error."}, "search": ["GaSb ends, before relaxing and in one cell of its face, in GaSb, GaSb at 2.2 Å", "BiAlO₃ ends, before relaxing and in one cell of its face, in O₂, Bi₂Al₂O at 1.2 Å, O at 1.5 Å, O₄ at 2.6 Å (the cut goes through a plane of O₄, and leaves it partly filled, with O₂)"], "other_endings": null, "bonding": "shortest distance across 1.90 Å (O–Ga, the film's atom first); contacts within 1.17 times their covalent radii and 0.7 Å of both atoms' shortest: O–Ga 3.8 per nm² at 1.90–1.95 Å, Bi–Sb 1.3 per nm² at 2.88 Å, Al–Sb 1.3 per nm² at 3.01 Å", "structure": {"cell_A": [[4.32, 6.11, 0.0], [-8.64, 6.11, 0.0], [0.0, 0.0, 56.0]], "symbols": "Ga Sb Ga Sb Ga Sb Ga Sb Ga Sb Ga Sb Ga Sb Ga Sb Ga Sb Ga Sb Ga Sb Ga Sb Ga Sb Ga Sb Ga Sb Ga Sb Ga Sb Ga Sb Ga Sb Ga Sb Ga Sb Ga Sb Ga Sb Ga Sb Ga Sb Ga Sb Ga Sb Ga Sb Ga Sb Ga Sb Ga Sb Ga Sb Ga Sb O O O Bi Bi Al Al O O O O O O Bi Bi Al Al O O O O O O Bi Bi Al Al O O O O O O Bi Bi Al Al O O O O O O Bi Bi Al Al O O O O O O Bi Bi Al Al O O O O O O Bi Bi Al Al O O O O O O Bi Bi Al Al O O O O O O Bi Bi Al Al O O O O O O Bi Bi Al Al O O O O O O Bi Bi Al Al O O O O O O Bi Bi Al Al O O O O O O Bi Bi Al Al O O O O O O Bi Bi Al Al O O O", "substrate_atoms": 66, "positions_from_the_learned_potential_A": [[-0.01, 6.57, 7.77], [-2.17, 7.85, 6.99], [-2.16, 9.14, 9.32], [-4.32, 4.57, 9.45], [-4.32, 6.12, 11.6], [-2.16, 7.66, 11.56], [-2.16, 9.16, 13.74], [-4.32, 10.69, 13.74], [-4.32, 6.11, 15.9], [-2.16, 7.64, 15.9], [-2.16, 9.16, 18.06], [-4.32, 10.69, 18.06], [-4.32, 6.11, 20.22], [-2.16, 7.64, 20.22], [-2.16, 9.16, 22.38], [-4.32, 10.69, 22.38], [-4.33, 6.12, 24.58], [-2.13, 7.61, 24.51], [-2.16, 9.19, 26.62], [-4.39, 10.54, 26.57], [-4.26, 6.25, 28.8], [-2.29, 8.02, 28.91], [-4.33, 6.57, 7.77], [-6.49, 7.85, 6.99], [-6.48, 9.14, 9.32], [-4.32, 10.68, 9.45], [0.0, 0.01, 11.6], [-6.48, 7.66, 11.56], [-6.48, 9.16, 13.74], [0.0, 4.58, 13.74], [0.0, 0.0, 15.9], [-6.48, 7.64, 15.9], [2.16, 3.05, 18.06], [0.0, 4.58, 18.06], [0.0, 0.0, 20.22], [-6.48, 7.64, 20.22], [-6.48, 9.16, 22.38], [0.0, 4.58, 22.38], [4.29, 6.1, 24.54], [-6.52, 7.63, 24.57], [2.05, 2.93, 26.84], [0.02, 4.67, 26.85], [-4.32, 11.87, 28.79], [-6.57, 7.47, 28.98], [-0.01, 0.46, 7.77], [-2.17, 1.74, 6.99], [-2.16, 3.03, 9.32], [0.0, 4.57, 9.45], [0.0, 6.12, 11.6], [-2.16, 1.55, 11.56], [-2.16, 3.05, 13.74], [-4.32, 4.58, 13.74], [0.0, 6.11, 15.9], [2.16, 7.64, 15.9], [-2.16, 3.05, 18.06], [-4.32, 4.58, 18.06], [0.0, 6.11, 20.22], [2.16, 7.64, 20.22], [-2.16, 3.05, 22.38], [-4.32, 4.58, 22.38], [0.02, 6.07, 24.6], [-2.16, 1.53, 24.49], [-2.06, 3.15, 26.56], [-4.28, 4.57, 26.73], [-0.07, 6.73, 28.71], [-1.96, 1.44, 28.47], [-2.35, 8.98, 48.93], [-1.89, 3.9, 49.01], [-1.87, 6.37, 48.23], [-4.44, 7.99, 48.13], [-6.52, 4.84, 47.95], [-2.99, 4.77, 47.83], [-1.2, 8.05, 47.86], [-4.23, 3.35, 47.87], [0.22, 7.03, 46.83], [-4.07, 5.88, 46.77], [-1.98, 4.34, 46.39], [-1.95, 8.48, 46.29], [-6.23, 4.82, 45.51], [-4.47, 3.33, 45.19], [-2.3, 6.37, 45.22], [-3.16, 9.46, 45.25], [-5.29, 6.41, 45.24], [-4.11, 7.89, 44.97], [-4.09, 5.44, 44.05], [0.24, 7.39, 43.96], [-1.91, 8.94, 43.77], [-1.93, 3.91, 43.72], [-1.92, 6.34, 42.76], [-4.47, 7.93, 42.52], [-6.63, 4.88, 42.53], [-3.13, 4.87, 42.52], [-0.97, 7.92, 42.52], [-4.08, 3.28, 42.28], [0.23, 6.97, 41.32], [-4.06, 5.83, 41.23], [-1.9, 4.31, 41.12], [-1.93, 8.49, 41.02], [-6.24, 4.81, 40.06], [-4.47, 3.35, 39.82], [-2.31, 6.41, 39.83], [-3.13, 9.45, 39.82], [-5.29, 6.39, 39.82], [-4.08, 7.87, 39.58], [-4.09, 5.44, 38.62], [0.26, 7.36, 38.53], [-1.9, 8.89, 38.42], [-1.93, 3.91, 38.32], [-1.92, 6.34, 37.36], [-4.47, 7.93, 37.12], [-6.63, 4.88, 37.13], [-3.13, 4.87, 37.12], [-0.97, 7.92, 37.12], [-4.08, 3.28, 36.88], [0.23, 7.0, 35.94], [-4.08, 5.9, 35.85], [-1.95, 4.29, 35.69], [-1.94, 8.47, 35.55], [-6.27, 4.81, 34.65], [-4.44, 3.27, 34.43], [-2.24, 6.36, 34.44], [-3.1, 9.46, 34.36], [-5.27, 6.34, 34.4], [-4.05, 7.86, 34.0], [-4.1, 5.36, 33.33], [0.1, 7.28, 33.27], [-1.82, 9.01, 32.8], [-1.86, 3.95, 32.84], [-2.05, 6.36, 31.91], [-4.39, 7.89, 31.73], [-6.68, 4.93, 31.49], [-3.24, 4.86, 31.86], [-0.79, 7.84, 31.79], [-3.88, 3.19, 31.4], [0.17, 6.74, 30.61], [-4.3, 5.71, 30.64], [1.97, 5.93, 48.93], [-6.21, 6.95, 49.01], [-6.19, 9.42, 48.23], [-0.12, 4.94, 48.13], [-2.2, 1.79, 47.95], [-7.31, 7.83, 47.83], [3.12, 4.99, 47.86], [0.09, 0.29, 47.87], [-4.1, 10.09, 46.83], [0.25, 2.82, 46.77], [-6.3, 7.39, 46.39], [2.37, 5.43, 46.29], [-1.91, 1.76, 45.51], [-0.15, 0.28, 45.19], [2.02, 3.31, 45.22], [1.16, 6.41, 45.25], [-0.97, 3.36, 45.24], [0.21, 4.83, 44.97], [0.23, 2.38, 44.05], [-4.08, 10.44, 43.96], [2.41, 5.89, 43.77], [-6.25, 6.97, 43.72], [-6.24, 9.39, 42.76], [-0.15, 4.88, 42.52], [-2.31, 1.82, 42.53], [1.19, 1.81, 42.52], [3.35, 4.87, 42.52], [-8.4, 6.34, 42.28], [-4.09, 10.02, 41.32], [0.26, 2.78, 41.23], [-6.22, 7.36, 41.12], [2.39, 5.44, 41.02], [-1.92, 1.76, 40.06], [-0.15, 0.3, 39.82], [2.01, 3.35, 39.83], [1.19, 6.39, 39.82], [-0.97, 3.34, 39.82], [0.24, 4.81, 39.58], [0.23, 2.38, 38.62], [-4.06, 10.42, 38.53], [2.42, 5.83, 38.42], [-6.25, 6.97, 38.32], [-6.24, 9.39, 37.36], [-0.15, 4.88, 37.12], [-2.31, 1.82, 37.13], [1.19, 1.81, 37.12], [3.35, 4.87, 37.12], [-8.4, 6.34, 36.88], [-4.12, 10.0, 35.85], [0.24, 2.79, 35.89], [-6.23, 7.38, 35.63], [2.37, 5.48, 35.66], [-1.9, 1.75, 34.62], [-0.14, 0.33, 34.41], [2.06, 3.39, 34.56], [1.19, 6.41, 34.44], [-0.97, 3.33, 34.45], [0.21, 4.82, 34.3], [0.34, 2.41, 33.41], [-3.98, 10.33, 32.98], [2.34, 5.7, 33.04], [-6.14, 6.89, 32.7], [-6.24, 9.4, 31.91], [0.03, 4.88, 31.93], [-2.03, 1.92, 31.36], [1.09, 1.95, 31.81], [3.4, 4.86, 31.84], [0.17, 0.37, 31.75], [-4.5, 10.64, 30.22], [-0.1, 2.96, 30.82]], "relaxed_positions_A": [[-0.01, 6.57, 7.77], [-2.17, 7.85, 6.99], [-2.16, 9.14, 9.32], [-4.32, 4.57, 9.45], [-4.32, 6.12, 11.6], [-2.16, 7.66, 11.56], [-2.16, 9.16, 13.74], [-4.32, 10.69, 13.74], [-4.32, 6.11, 15.9], [-2.16, 7.64, 15.9], [-2.16, 9.16, 18.06], [-4.32, 10.69, 18.06], [-4.32, 6.11, 20.22], [-2.16, 7.64, 20.22], [-2.16, 9.16, 22.38], [-4.32, 10.69, 22.38], [-4.33, 6.12, 24.56], [-2.13, 7.59, 24.5], [-2.17, 9.21, 26.55], [-4.41, 10.55, 26.54], [-4.26, 6.24, 28.74], [-2.3, 8.06, 28.86], [-4.33, 6.57, 7.77], [-6.49, 7.85, 6.99], [-6.48, 9.14, 9.32], [-4.32, 10.68, 9.45], [0.0, 0.01, 11.6], [-6.48, 7.66, 11.56], [-6.48, 9.16, 13.74], [0.0, 4.58, 13.74], [0.0, 0.0, 15.9], [-6.48, 7.64, 15.9], [2.16, 3.05, 18.06], [0.0, 4.58, 18.06], [0.0, 0.0, 20.22], [-6.48, 7.64, 20.22], [-6.48, 9.16, 22.38], [0.0, 4.58, 22.38], [4.28, 6.11, 24.51], [-6.52, 7.63, 24.58], [2.04, 2.94, 26.82], [0.0, 4.67, 26.88], [-4.3, 11.82, 28.79], [-6.57, 7.47, 28.99], [-0.01, 0.46, 7.77], [-2.17, 1.74, 6.99], [-2.16, 3.03, 9.32], [0.0, 4.57, 9.45], [0.0, 6.12, 11.6], [-2.16, 1.55, 11.56], [-2.16, 3.05, 13.74], [-4.32, 4.58, 13.74], [0.0, 6.11, 15.9], [2.16, 7.64, 15.9], [-2.16, 3.05, 18.06], [-4.32, 4.58, 18.06], [0.0, 6.11, 20.22], [2.16, 7.64, 20.22], [-2.16, 3.05, 22.38], [-4.32, 4.58, 22.38], [0.03, 6.05, 24.6], [-2.17, 1.53, 24.49], [-2.07, 3.15, 26.52], [-4.28, 4.56, 26.71], [-0.11, 6.69, 28.73], [-1.98, 1.39, 28.46], [-2.32, 9.0, 48.94], [-1.86, 3.92, 49.01], [-1.83, 6.39, 48.23], [-4.41, 8.01, 48.13], [-6.49, 4.86, 47.95], [-2.95, 4.79, 47.84], [-1.17, 8.06, 47.86], [-4.2, 3.36, 47.87], [0.25, 7.05, 46.83], [-4.04, 5.9, 46.77], [-1.95, 4.36, 46.39], [-1.92, 8.5, 46.29], [-6.2, 4.83, 45.51], [-4.44, 3.35, 45.2], [-2.27, 6.39, 45.22], [-3.13, 9.48, 45.26], [-5.26, 6.43, 45.24], [-4.08, 7.91, 44.97], [-4.06, 5.46, 44.05], [0.27, 7.41, 43.96], [-1.88, 8.96, 43.78], [-1.9, 3.93, 43.72], [-1.89, 6.36, 42.76], [-4.44, 7.95, 42.52], [-6.6, 4.9, 42.53], [-3.1, 4.89, 42.53], [-0.94, 7.94, 42.52], [-4.05, 3.3, 42.29], [0.26, 6.99, 41.33], [-4.03, 5.85, 41.23], [-1.87, 4.32, 41.12], [-1.9, 8.51, 41.02], [-6.21, 4.83, 40.06], [-4.44, 3.37, 39.82], [-2.28, 6.43, 39.83], [-3.1, 9.47, 39.83], [-5.26, 6.41, 39.82], [-4.05, 7.89, 39.58], [-4.06, 5.46, 38.62], [0.29, 7.38, 38.53], [-1.87, 8.91, 38.42], [-1.9, 3.93, 38.32], [-1.89, 6.36, 37.36], [-4.44, 7.95, 37.12], [-6.6, 4.9, 37.13], [-3.1, 4.89, 37.12], [-0.94, 7.94, 37.12], [-4.05, 3.3, 36.88], [0.26, 7.0, 35.96], [-4.05, 5.92, 35.87], [-1.9, 4.32, 35.71], [-1.9, 8.49, 35.55], [-6.25, 4.85, 34.7], [-4.42, 3.31, 34.42], [-2.22, 6.41, 34.41], [-3.08, 9.49, 34.36], [-5.25, 6.39, 34.4], [-4.0, 7.86, 34.01], [-4.13, 5.36, 33.32], [0.06, 7.29, 33.32], [-1.79, 9.09, 32.84], [-1.81, 4.09, 32.82], [-2.24, 6.59, 31.96], [-4.21, 7.79, 31.64], [-6.68, 4.98, 31.49], [-3.23, 4.87, 31.87], [-0.79, 7.87, 31.82], [-3.87, 3.2, 31.45], [0.08, 6.74, 30.64], [-4.25, 5.72, 30.62], [2.0, 5.95, 48.94], [-6.18, 6.97, 49.01], [-6.15, 9.44, 48.23], [-0.09, 4.96, 48.13], [-2.17, 1.81, 47.95], [-7.28, 7.85, 47.84], [3.15, 5.01, 47.86], [0.12, 0.31, 47.87], [-4.07, 10.11, 46.83], [0.28, 2.84, 46.77], [-6.27, 7.41, 46.39], [2.4, 5.45, 46.29], [-1.88, 1.78, 45.51], [-0.12, 0.3, 45.2], [2.05, 3.33, 45.22], [1.19, 6.43, 45.26], [-0.94, 3.38, 45.24], [0.24, 4.85, 44.97], [0.26, 2.4, 44.05], [-4.05, 10.46, 43.96], [2.44, 5.91, 43.78], [-6.22, 6.99, 43.72], [-6.21, 9.41, 42.76], [-0.12, 4.9, 42.52], [-2.28, 1.84, 42.53], [1.22, 1.83, 42.53], [3.38, 4.89, 42.52], [-8.37, 6.36, 42.29], [-4.06, 10.04, 41.33], [0.29, 2.8, 41.23], [-6.19, 7.38, 41.12], [2.42, 5.46, 41.02], [-1.89, 1.77, 40.06], [-0.12, 0.32, 39.82], [2.04, 3.37, 39.83], [1.22, 6.41, 39.83], [-0.94, 3.36, 39.82], [0.27, 4.83, 39.58], [0.26, 2.4, 38.62], [-4.03, 10.44, 38.53], [2.45, 5.85, 38.42], [-6.22, 6.99, 38.32], [-6.21, 9.41, 37.36], [-0.12, 4.9, 37.12], [-2.28, 1.84, 37.13], [1.22, 1.83, 37.12], [3.38, 4.89, 37.12], [-8.37, 6.36, 36.88], [-4.09, 10.0, 35.87], [0.28, 2.82, 35.89], [-6.19, 7.42, 35.65], [2.39, 5.49, 35.67], [-1.9, 1.8, 34.65], [-0.13, 0.37, 34.36], [2.09, 3.42, 34.54], [1.21, 6.44, 34.45], [-0.95, 3.37, 34.44], [0.28, 4.82, 34.29], [0.33, 2.42, 33.4], [-3.97, 10.37, 33.01], [2.4, 5.79, 33.06], [-6.12, 6.95, 32.7], [-6.39, 9.57, 31.93], [0.17, 4.81, 31.89], [-2.02, 1.92, 31.29], [1.14, 1.96, 31.79], [3.42, 4.87, 31.86], [0.2, 0.38, 31.75], [-4.47, 10.63, 30.25], [-0.1, 2.95, 30.8]], "largest_force_eV_per_A": 0.091}, "notes_on_the_results": {"warnings": ["BiAlO₃'s bare levels, and so the dipole, are those of its partly filled plane, and may be far from a real surface's. So may the line-up, where the crystals hardly bond.", "The comparison with measurements had no search of the whole zone, and took every spin–orbit shift from r²SCAN, so it doesn't test how the edges of BiAlO₃ are found here.", "Another pair of endings ties with the first, in this ranking or in the potential's alone, so its values could have come first."], "why_null": "Values of bare_ionisation_energy_eV, bare_electron_affinity_eV, work_of_separation_J_per_m2, interface_dipole_eV and other_endings that aren't known to be sound are left out."}, "run_times": ["structure search with the learned potential PET-MAD and D3 (206 atoms): 888 s on 16 vCPUs (Intel Xeon).", "r²SCAN+rVV10 potentials and edges of a bulk crystal in our DFT code, 2 runs (2 to 10 atoms): 4 to 5 s each on 16 vCPUs (AMD EPYC).", "HSE06 band edges of a bulk crystal in our DFT code, 2 runs (2 to 10 atoms): 8 to 10 s each on 16 vCPUs (AMD EPYC).", "r²SCAN+rVV10 relaxation of a slab in our DFT code, 7 runs (66 to 206 atoms): 85 to 2,598 s each on 16 vCPUs (Intel Xeon).", "r²SCAN+rVV10 single point of a slab in our DFT code, 7 runs (66 to 206 atoms): 53 to 587 s each on 16 vCPUs (Intel Xeon).", "HSE06 band edges of GaSb, at listed points and over the zone, in our DFT code (2 atoms): 11 s on 16 vCPUs (AMD EPYC).", "HSE06 band edges of BiAlO₃, at listed points and over the zone, in our DFT code (10 atoms): 27 s on 16 vCPUs (AMD EPYC).", "HSE06 band edges of BiAlO₃ over the zone, without and with spin–orbit coupling, each started from r²SCAN, in our DFT code (10 atoms): 549 s on 16 vCPUs (Intel Xeon)."]}